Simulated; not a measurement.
{"property": "local vibrational modes of a defect", "host": "hafnon, HfSiO₄", "formula": "HfSiO4", "defect": "Al on a site of Si paired with P on a site of Si", "symbol": "Al_Si–P_Si", "charge": "0", "space_group_of_the_host": "I4_1/amd", "series": ["Local modes of P on a site of Si paired with another defect, in hafnon, HfSiO₄", "Local modes of Al_Si–P_Si in hafnon, HfSiO₄, by charge", "Local modes of Al_Si–P_Si(0) across hosts"], "method": "Every value is calculated by DFT, and not measured, in the plane-wave PAW program VASP 6.6.1, and is in the meta-GGA r²SCAN unless it's under another method's name. The cell has 96 sites, on the lattice of r²SCAN in our DFT code, with one mean-value k-point, a cutoff of 500 eV and the PAW files Al, Hf_sv_GW, O_GW_new, P_GW and Si. Each run began with a rough one in PBEsol. The form and spin that it starts from were the lowest at this charge in HSE06, in a search of many sites, shapes and spins in our DFT code, on an earlier build, in which this charge is stable for some Fermi levels. That leaves out states whose carrier spreads into the host's bands. Such a search misses a lower form in about 4% of cases. r²SCAN relaxed that start, and moved the light atom (P#1) by ±0.02 Å along three axes. The other force constants began as the perfect supercell's in r²SCAN, with guessed springs for new bonds. Those that a local mode needs were then calculated, by further moves along it, until at least 95% of it lay along calculated moves. That analysis is by our own code. To compare methods, the screened hybrid HSE06 and the GGAs PBEsol and RPBE were each set to relax the defect in that cell, and to move it there along the highest of those modes, up to three (only the highest of a degenerate set), allowing for a small change in their shape. As a check, r²SCAN did the same in a larger cell, of 180 sites. All keep that one lattice. Each method's own would change its values. There is no dispersion term, spin–orbit coupling, temperature or zero-point expansion of the lattice.", "lab_check": "For modes of heavier atoms, r²SCAN passed a check against 45 measured lines in semiconductors, with none in an oxide. It found no mode for one. Its harmonic values of the rest were 2.0% off on average and 9% at worst, and its changes between defects in one host were 8% off, with the right sign in 269 of the 270 that were over 3%. HSE06 was about 2% off, and PBEsol and RPBE 3 to 4% too low. Over both H and heavier atoms, 45 isotope shifts were 4.6% off. Most of the measured lines were read in abstracts, reviews and tables, and no mode in a gap of the host's bands was among them.", "known_error": "In 95 defects in oxides, nitrides and other crystals with wide gaps, a cell of about twice this size changed local modes by 0.5% on average and 2.6% at most, but for one that relaxed otherwise. A 2×2×2 k-mesh changed those of about 120 defects by 0.2% on average and 3% at most. Harder PAW files at 950 eV changed 115 defects' modes by 0.5% on average and 7% at most. Moving every atom changed three defects' by at most 0.2%. A mode near a band's edge can count as local in one cell and not in another, and one can be missed if it's weakly localised, above all in a gap, or if it lies mostly on a displaced neighbour. Under 1,000 cm⁻¹ HSE06's values, which come from its forces, are now and then rough. ", "definitions": "A local mode here lies outside the perfect crystal's phonon bands (over 1% above their top, or in a gap and 2.5% clear of them), and has at least 30% of its kinetic energy on the light atoms and their neighbours. The defect's other atoms may have modes of their own, which are given apart, and only where they were calculated and lie over 2% above the bands. The point group is that of the atoms within about 3 Å of the defect, to 0.05 Å. Modes that it makes degenerate are given as one, at their mean, since the cell's shape and its k-points can split them, and can lower the point group too. Wavenumbers are harmonic unless they're called anharmonic, and are for each element's commonest isotope. Whether a mode shows in infrared absorption or Raman scattering isn't calculated. A light atom's force constants and own wavenumbers are with every other atom held, along its three principal axes, and aren't lines of a spectrum. Its quartiles are those of the wavenumbers among which its kinetic energy along that axis is shared once all atoms move. Inside the host's bands these are rough, since they rest mostly on the perfect crystal's force constants, and are no sharp lines. A small v is a vacancy.", "structure_in_r²SCAN": {"shape": "One Al lies on a 4-fold site of Si, with 4 O at 1.72 to 1.73 Å. One P lies on a 4-fold site of Si, with 4 O at 1.54 Å. Those two atoms are 3.61 Å apart.", "point_group": "Cs", "atoms_Å": {"P#1": "0.000 0.000 0.000", "O#2": "1.179 0.009 -0.987", "O#3": "-1.178 0.008 -0.987", "O#4": "0.000 1.160 1.013", "O#5": "-0.001 -1.183 0.990", "Al#6": "0.000 3.288 -1.494"}, "largest_force_left_eV/Å": 0.006}, "electrons_in_r²SCAN": {"net_spin_μB": 0, "least_gap_within_one_spin_at_the_k_point_eV": 5.79, "energies_of_other_net_spins_above_it_unrelaxed_eV": {"2 μB": 5.85}}, "top_of_the_host's_phonon_bands_in_r²SCAN": "1117 cm⁻¹, from the force constants of a perfect cell of 180 sites. Those lack the long-range field of the longest longitudinal optical waves, which may lie higher, or in a gap. Without that field a gap among the optical bands can also close, and a mode in it then isn't listed.", "local_modes": [{"r²SCAN_wavenumber_cm⁻¹": 1139, "degeneracy": 1, "lies": "2% above the host's phonon bands, but so near them that the longest longitudinal optical waves, which the cell lacks, may reach it", "shares_of_its_kinetic_energy": {"P#1": 0.28, "O#3": 0.12, "O#2": 0.12, "O#4": 0.1, "O#5": 0.09}, "moves_for_a_longest_of_1": {"P#1": "0.00 0.02 1.00", "O#2": "0.72 0.00 -0.52", "O#3": "-0.73 0.00 -0.53", "O#4": "0.00 -0.67 -0.51", "O#5": "0.00 0.63 -0.46", "Al#6": "0.00 0.05 0.07"}, "changes_of_bonds_with_those_moves": {"P#1–O#3": 1.54, "P#1–O#2": 1.53, "P#1–O#4": -1.51, "P#1–O#5": -1.41}, "direction_of_P#1's_move": "1° from the c axis", "by_method_cm⁻¹": {"r²SCAN": 1139, "HSE06": 1149, "PBEsol": 1119, "RPBE": 1128, "r²SCAN in the larger cell": 1135}, "methods'_range_as_%_of_their_mean": 2.7}], "light_atoms_in_r²SCAN": [{"atom": "P#1", "neighbours_Å": {"O#3": 1.537, "O#2": 1.537, "O#4": 1.54, "O#5": 1.542}, "principal_axes": [{"axis": "0.00 0.01 1.00", "force_constant_eV/Å²": 74.4, "own_wavenumber_cm⁻¹": 808, "quartiles_cm⁻¹": [370, 690, 1140]}, {"axis": "-1.00 0.00 0.00", "force_constant_eV/Å²": 57.2, "own_wavenumber_cm⁻¹": 709, "quartiles_cm⁻¹": [340, 540, 1050]}, {"axis": "0.00 1.00 -0.01", "force_constant_eV/Å²": 55.8, "own_wavenumber_cm⁻¹": 700, "quartiles_cm⁻¹": [340, 550, 1010]}]}], "bonds_by_method_Å": {"mean from P#1 to O#3, O#2, O#4 and O#5": {"r²SCAN": 1.539, "HSE06": 1.538, "PBEsol": 1.549, "RPBE": 1.549, "r²SCAN in the larger cell": 1.541}}, "host_crystal": {"primitive_cell_Å": ["3.2906 3.2906 2.9854", "-3.2906 -3.2906 2.9854", "3.2906 -3.2906 -2.9854"], "supercell_matrices": {"96 sites": [[-2, 0, 0], [0, 0, -2], [-2, -2, -2]]}}, "run_times": ["r²SCAN relaxation, force constants and local modes, in VASP, in the small cell (96 atoms): 6,026 s on 16 vCPUs (Intel Xeon).", "HSE06 relaxation and displacements, in VASP, in the small cell (96 atoms): 1,199 s on 32 vCPUs (Intel Xeon).", "PBEsol relaxation and displacements, in VASP, in the small cell (96 atoms): 366 s on 16 vCPUs (AMD EPYC).", "RPBE relaxation and displacements, in VASP, in the small cell (96 atoms): 435 s on 16 vCPUs (AMD EPYC).", "r²SCAN relaxation and displacements, in VASP, in the main cell (180 atoms): 1,979 s on 32 vCPUs (Intel Xeon).", "r²SCAN single point at another spin, in VASP, in the small cell, begun again by direct minimisation as density mixing had failed (96 atoms): 3,371 s on 16 vCPUs (AMD EPYC)."]}